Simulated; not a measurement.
{"material": "Fm-3m NdSe(100) on Pnma LaYO₃(001)", "family": "metals on semiconductors and insulators", "design": {"substrate": "LaYO3", "film": "NdSe", "fit": 1}, "method": "One abrupt interface between two stoichiometric slabs in vacuum, at 0 K, with the film strained to the substrate. Indices are on the axes of each space group's standard setting. Each crystal was relaxed beforehand in r²SCAN+rVV10 in VASP. The learned potential PET-MAD ranked its faces and endings, and with D3 chose the arrangement, and but for magnetic metals and some other magnets set the film's thinning and inner displacements and each slab's far face, which DFT holds as they are. r²SCAN+rVV10 in our DFT code (PAW, 480 eV, dipole correction) relaxed up to 6 Å on each side of the interface, and the same atoms of each slab alone, for up to three pairs of endings. The values are those of the pair with the highest work of separation less the cost of its two cuts, which is the potential's less what the bare slabs gain in DFT. Band edges are those of the unstrained bulk crystals in HSE06, plus any spin–orbit shift from r²SCAN in VASP, lined up by the atoms' potentials in each slab's middle, and followed to the interface along any field there.", "check_against_measurements": {"summary": "The barriers were compared with published measurements on 249 pairs, whatever face was measured and with a pair's two barriers related by its measured gap, and were 0.45 eV off for electrons and 0.53 for holes (root mean square), with the largest misses on wide gaps. Their differences between two substrates under one metal beat predicting none, though for electrons only narrowly without the gaps of over 5 eV, but those between two metals on one substrate didn't: they were 0.44 eV off against 0.38, though 70% of those measured at 0.2 eV or more had the right sign. The works were compared with those of 62 pairs, mostly from liquid drops on ceramics or glass and then raised by 28% (the median by which the solid metals' calculated surface energies exceed their liquids' measured surface tensions), and were 0.76 J/m² too high on average, most of all on nitrides, SiC and diamond, and their differences were worse than predicting none (1.04 against 0.54 J/m²). The dipole is unchecked. Where two metals' barriers were calculated to differ by 0.65 eV or more, the measured difference was typically a third of that, so a ranking of metals is the calculation's, and may not hold in real contacts. The 25 electron barriers that were calculated at 0.6 eV or less, with 1.5 eV or more for holes, were 0.5 eV too low on average. About a fifth of the library was added after this comparison: most of its magnets, ordered alloys and semimetals, every crystal of over 24 atoms, and those with Pr, Nd or a noble gas. Eleven electron barriers with those metals, seven of them Cr's, were then 0.77 eV off, or 0.43 without Cr on BN, which was 2.2 eV too low. Three more were stopped unfinished.", "properties": {"electron barrier": {"bar": "missed, with an error in a change of substrate of 0.63 eV, against a bar of 0.40 and 1.31 for predicting no change", "least_change_taken_as_resolved": "0.65 eV"}, "hole barrier": {"bar": "missed, with an error in a change of substrate of 0.80 eV, against a bar of 0.40 and 1.71 for predicting no change", "least_change_taken_as_resolved": "0.8 eV"}}, "failed": {"a barrier's change between two metals on one substrate": "an error of 0.44 eV, against a bar of 0.40 and 0.38 for predicting no change", "work of separation": "an error in a change of 1.04 J/m², against a bar of 0.45 and 0.54 for predicting no change"}}, "warnings": ["The 4f electrons of Nd are held in the core, as for a trivalent atom, by pslibrary's PAW files with an added f projector that was set by agreement with VASP.", "Nothing tests how far the two crystals would react in time, or whether this interface could be grown. Other faces, endings or oxygen contents can give very different values."], "caution": "Some of these results are doubtful; see the notes after them.", "substrate": {"formula": "LaYO3", "space_group": "Pnma", "lattice_lengths_A": [6.075, 8.487, 5.868], "face": "(001)", "cells_in_the_ending": 1, "outer_planes_before_relaxing": "O₂, O at 0.4 Å, La₂Y₂ at 1.1 Å, O at 1.9 Å", "on_the_relaxed_bare_face": "each element's outermost atom lies at a depth of 0.0 Å for O, 0.5 Å for La and 0.8 Å for Y", "hse06_gap_eV": 6.36, "r2scan_rvv10_gap_without_spin_orbit_coupling_eV": 4.99, "spin_orbit_coupling_included": true, "bare_ionisation_energy_eV": 6.28, "bare_electron_affinity_eV": -0.07}, "film": {"formula": "NdSe", "space_group": "Fm-3m", "lattice_lengths_A": [5.956, 5.956, 5.956], "face": "(100)", "cells_in_the_ending": 1, "outer_planes_before_relaxing": "NdSe, NdSe at 3.0 Å", "on_the_relaxed_bare_face": "each element's outermost atom lies at a depth of 0.0 Å for Se and 0.4 Å for Nd", "note": "The lattice lengths are the unstrained crystal's, and the bare levels the strained film's.", "bare_work_function_eV": 2.7}, "fit": "6 cells of NdSe(100) on 2 of LaYO₃(001), with [011] along [010], in 103.1 Å² and 188 atoms; the film is strained by +0.8% and −3.8% in the plane and +0.5% along its normal", "values": {"electron_barrier_eV": 2.8, "hole_barrier_eV": 3.56, "work_of_separation_J_per_m2": 1.08, "shortest_distance_across_A": 2.28, "interface_dipole_eV": -0.02}, "standard_errors": {}, "definitions": {"electron_barrier_eV": "The substrate's conduction edge less the Fermi level.", "hole_barrier_eV": "The Fermi level less the substrate's valence edge.", "work_of_separation_J_per_m2": "The energy to part the interface into two relaxed slabs, with the film still strained.", "shortest_distance_across_A": "The shortest distance between an atom of the substrate and one of the film.", "interface_dipole_eV": "How far joining raises the film's levels against the substrate's, from where a common vacuum level puts them."}, "search": ["the learned potential PET-MAD, with D3's dispersion, relaxed 32 placings, and has a work of separation of 1.10 J/m² for this one", "LaYO₃ ends, before relaxing and in one cell of its face, in O₂, O at 0.4 Å, La₂Y₂ at 1.1 Å, O at 1.9 Å", "NdSe ends, before relaxing and in one cell of its face, in NdSe, NdSe at 3.0 Å", "the potential has no spin, and was given La in place of Nd"], "other_endings": [], "bonding": "shortest distance across 2.28 Å (Nd–O, the film's atom first); contacts within 1.17 times their covalent radii and 0.7 Å of both atoms' shortest: Nd–O 3.9 per nm² at 2.28–2.35 Å, Se–La 4.8 per nm² at 3.09–3.72 Å, Nd–Y 1.9 per nm² at 3.92–3.93 Å", "structure": {"cell_A": [[0.0, 8.487, 0.0], [-12.149, 0.0, 0.0], [0.0, 0.0, 44.8]], "symbols": "O O O La Y Y La O O O O O O La Y Y La O O O O O O La Y Y La O O O O O O La Y Y La O O O O O O La Y Y La O O O O O O La Y Y La O O O O O O La Y Y La O O O O O O La Y Y La O O O O O O La Y Y La O O O O O O La Y Y La O O O O O O La Y Y La O O O O O O La Y Y La O O O O O O La Y Y La O O O O O O La Y Y La O O O Nd Se Nd Se Nd Se Nd Se Nd Se Nd Se Nd Se Nd Se Nd Se Nd Se Nd Se Nd Se Nd Se Nd Se Nd Se Nd Se Nd Se Nd Se Nd Se Nd Se Nd Se Nd Se Nd Se Nd Se", "substrate_atoms": 140, "positions_from_the_learned_potential_A": [[-3.81, 4.06, 6.81], [-3.81, 0.18, 6.81], [-5.52, 6.37, 7.22], [-2.82, 2.12, 7.51], [-5.85, 8.47, 7.67], [-5.85, 4.27, 7.67], [-3.13, 6.37, 7.33], [-0.42, 2.12, 7.81], [-1.77, 4.89, 8.71], [-1.77, 7.84, 8.7], [-5.06, 4.53, 9.63], [-5.06, 8.21, 9.63], [-3.35, 2.12, 9.75], [-0.33, 6.36, 10.39], [-3.0, 8.47, 10.48], [-3.0, 4.26, 10.48], [-5.71, 2.12, 10.66], [-2.68, 6.37, 11.27], [-1.18, 3.66, 11.64], [-1.18, 0.59, 11.64], [-4.22, 3.66, 12.32], [-4.22, 0.59, 12.32], [-5.71, 6.37, 12.69], [-2.74, 2.12, 13.36], [-6.07, 0.0, 13.45], [-6.07, 4.24, 13.45], [-3.34, 6.37, 13.54], [-0.36, 2.12, 14.21], [-1.86, 4.83, 14.57], [-1.86, 7.9, 14.57], [-4.9, 4.83, 15.26], [-4.9, 7.9, 15.26], [-3.4, 2.12, 15.62], [-0.3, 6.37, 16.29], [-3.04, 0.0, 16.38], [-3.04, 4.24, 16.38], [-5.77, 2.12, 16.48], [-2.67, 6.37, 17.15], [-1.18, 3.66, 17.51], [-1.18, 0.59, 17.51], [-4.22, 3.66, 18.19], [-4.22, 0.59, 18.19], [-5.71, 6.37, 18.55], [-2.74, 2.12, 19.22], [-6.07, 0.0, 19.32], [-6.07, 4.24, 19.32], [-3.34, 6.37, 19.41], [-0.36, 2.12, 20.08], [-1.86, 4.83, 20.44], [-1.86, 7.9, 20.44], [-4.79, 4.86, 21.06], [-4.8, 7.89, 21.07], [-3.33, 2.13, 21.58], [-0.28, 6.36, 22.15], [-3.01, 8.48, 22.23], [-3.01, 4.25, 22.23], [-5.77, 2.11, 22.29], [-2.68, 6.37, 23.03], [-0.92, 4.06, 23.16], [-0.9, 0.19, 23.14], [-4.1, 3.72, 24.16], [-4.12, 0.59, 24.12], [-5.58, 6.37, 24.5], [-2.84, 2.13, 25.35], [-6.1, 0.02, 24.92], [-6.11, 4.23, 24.91], [-3.26, 6.33, 25.18], [-0.49, 2.12, 25.08], [-2.18, 4.43, 26.21], [-2.2, 8.28, 26.18], [-9.89, 4.06, 6.81], [-9.89, 0.18, 6.81], [-11.6, 6.37, 7.22], [-8.89, 2.12, 7.51], [-11.93, 8.47, 7.67], [-11.92, 4.27, 7.67], [-9.21, 6.37, 7.33], [-6.49, 2.12, 7.81], [-7.84, 4.89, 8.71], [-7.84, 7.84, 8.7], [-11.13, 4.53, 9.63], [-11.14, 8.21, 9.63], [-9.43, 2.12, 9.75], [-6.4, 6.36, 10.39], [-9.08, 8.47, 10.48], [-9.08, 4.26, 10.48], [-11.79, 2.12, 10.66], [-8.76, 6.37, 11.27], [-7.25, 3.66, 11.64], [-7.25, 0.59, 11.64], [-10.29, 3.66, 12.32], [-10.29, 0.59, 12.32], [-11.79, 6.37, 12.69], [-8.81, 2.12, 13.36], [0.0, 0.0, 13.45], [0.0, 4.24, 13.45], [-9.41, 6.37, 13.54], [-6.44, 2.12, 14.21], [-7.93, 4.83, 14.57], [-7.93, 7.9, 14.57], [-10.97, 4.83, 15.26], [-10.97, 7.9, 15.26], [-9.48, 2.12, 15.62], [-6.38, 6.37, 16.29], [-9.11, 0.0, 16.38], [-9.11, 4.24, 16.38], [-11.85, 2.12, 16.48], [-8.75, 6.37, 17.15], [-7.25, 3.66, 17.51], [-7.25, 0.59, 17.51], [-10.29, 3.66, 18.19], [-10.29, 0.59, 18.19], [-11.79, 6.37, 18.55], [-8.81, 2.12, 19.22], [0.0, 0.0, 19.32], [0.0, 4.24, 19.32], [-9.41, 6.37, 19.41], [-6.44, 2.12, 20.08], [-7.93, 4.83, 20.44], [-7.93, 7.9, 20.44], [-10.9, 4.82, 21.14], [-10.9, 7.88, 21.13], [-9.52, 2.12, 21.72], [-6.38, 6.36, 22.05], [-9.11, 8.46, 22.32], [-9.1, 4.26, 22.32], [-11.93, 2.13, 22.33], [-8.76, 6.36, 23.16], [-6.96, 4.05, 22.98], [-6.97, 0.18, 23.0], [-10.09, 3.87, 24.46], [-10.09, 0.35, 24.47], [-11.72, 6.36, 24.74], [-8.94, 2.11, 25.54], [-0.12, 8.46, 25.14], [-0.1, 4.26, 25.15], [-9.23, 6.37, 25.36], [-6.76, 2.12, 24.99], [-7.76, 4.55, 26.33], [-7.76, 8.19, 26.33], [-8.91, 6.36, 37.65], [-10.93, 4.24, 37.99], [-10.93, 4.24, 34.77], [-8.91, 6.36, 34.73], [-8.9, 6.36, 31.77], [-10.94, 4.24, 31.86], [-10.94, 4.22, 29.02], [-9.01, 6.36, 28.72], [-4.86, 6.36, 37.65], [-6.88, 4.24, 37.99], [-6.88, 4.24, 34.77], [-4.86, 6.36, 34.73], [-4.86, 6.36, 31.68], [-6.87, 4.24, 31.61], [-6.98, 4.28, 28.47], [-4.84, 6.36, 28.12], [-0.81, 6.36, 37.65], [-2.83, 4.24, 37.99], [-2.83, 4.24, 34.77], [-0.81, 6.36, 34.73], [-0.82, 6.36, 31.73], [-2.85, 4.24, 31.62], [-2.73, 4.26, 28.5], [-0.71, 6.36, 28.57], [-8.91, 2.12, 37.65], [-10.93, 8.48, 37.99], [-10.93, 8.48, 34.77], [-8.91, 2.11, 34.73], [-8.9, 2.11, 31.75], [-10.94, 8.48, 31.86], [-10.94, 0.01, 29.02], [-8.94, 2.12, 28.62], [-4.86, 2.12, 37.65], [-6.88, 8.48, 37.99], [-6.88, 8.48, 34.77], [-4.86, 2.11, 34.73], [-4.86, 2.12, 31.71], [-6.87, 8.48, 31.61], [-6.98, 8.44, 28.48], [-4.84, 2.12, 27.94], [-0.81, 2.12, 37.65], [-2.83, 8.48, 37.99], [-2.83, 8.48, 34.77], [-0.81, 2.11, 34.73], [-0.83, 2.11, 31.7], [-2.86, 8.48, 31.61], [-2.73, 8.45, 28.48], [-0.76, 2.11, 28.46]], "relaxed_positions_A": [[-3.81, 4.06, 6.81], [-3.81, 0.18, 6.81], [-5.52, 6.37, 7.22], [-2.82, 2.12, 7.51], [-5.85, 8.47, 7.67], [-5.85, 4.27, 7.67], [-3.13, 6.37, 7.33], [-0.42, 2.12, 7.81], [-1.77, 4.89, 8.71], [-1.77, 7.84, 8.7], [-5.06, 4.53, 9.63], [-5.06, 8.21, 9.63], [-3.35, 2.12, 9.75], [-0.33, 6.36, 10.39], [-3.0, 8.47, 10.48], [-3.0, 4.26, 10.48], [-5.71, 2.12, 10.66], [-2.68, 6.37, 11.27], [-1.18, 3.66, 11.64], [-1.18, 0.59, 11.64], [-4.22, 3.66, 12.32], [-4.22, 0.59, 12.32], [-5.71, 6.37, 12.69], [-2.74, 2.12, 13.36], [-6.07, 0.0, 13.45], [-6.07, 4.24, 13.45], [-3.34, 6.37, 13.54], [-0.36, 2.12, 14.21], [-1.86, 4.83, 14.57], [-1.86, 7.9, 14.57], [-4.9, 4.83, 15.26], [-4.9, 7.9, 15.26], [-3.4, 2.12, 15.62], [-0.3, 6.37, 16.29], [-3.04, 0.0, 16.38], [-3.04, 4.24, 16.38], [-5.77, 2.12, 16.48], [-2.67, 6.37, 17.15], [-1.18, 3.66, 17.51], [-1.18, 0.59, 17.51], [-4.22, 3.66, 18.19], [-4.22, 0.59, 18.19], [-5.71, 6.37, 18.55], [-2.74, 2.12, 19.22], [-6.07, 0.0, 19.32], [-6.07, 4.24, 19.32], [-3.34, 6.37, 19.41], [-0.36, 2.12, 20.08], [-1.86, 4.83, 20.44], [-1.86, 7.9, 20.44], [-4.8, 4.86, 21.04], [-4.8, 7.88, 21.05], [-3.35, 2.12, 21.54], [-0.28, 6.36, 22.19], [-3.01, 8.49, 22.23], [-3.01, 4.25, 22.23], [-5.77, 2.12, 22.32], [-2.7, 6.37, 23.01], [-0.94, 4.04, 23.14], [-0.93, 0.2, 23.13], [-4.17, 3.69, 24.09], [-4.19, 0.6, 24.07], [-5.61, 6.37, 24.5], [-2.92, 2.13, 25.36], [-6.15, 0.02, 24.92], [-6.16, 4.23, 24.92], [-3.29, 6.34, 25.17], [-0.62, 2.12, 25.09], [-2.27, 4.43, 26.18], [-2.28, 8.29, 26.16], [-9.89, 4.06, 6.81], [-9.89, 0.18, 6.81], [-11.6, 6.37, 7.22], [-8.89, 2.12, 7.51], [-11.93, 8.47, 7.67], [-11.92, 4.27, 7.67], [-9.21, 6.37, 7.33], [-6.49, 2.12, 7.81], [-7.84, 4.89, 8.71], [-7.84, 7.84, 8.7], [-11.13, 4.53, 9.63], [-11.14, 8.21, 9.63], [-9.43, 2.12, 9.75], [-6.4, 6.36, 10.39], [-9.08, 8.47, 10.48], [-9.08, 4.26, 10.48], [-11.79, 2.12, 10.66], [-8.76, 6.37, 11.27], [-7.25, 3.66, 11.64], [-7.25, 0.59, 11.64], [-10.29, 3.66, 12.32], [-10.29, 0.59, 12.32], [-11.79, 6.37, 12.69], [-8.81, 2.12, 13.36], [0.0, 0.0, 13.45], [0.0, 4.24, 13.45], [-9.41, 6.37, 13.54], [-6.44, 2.12, 14.21], [-7.93, 4.83, 14.57], [-7.93, 7.9, 14.57], [-10.97, 4.83, 15.26], [-10.97, 7.9, 15.26], [-9.48, 2.12, 15.62], [-6.38, 6.37, 16.29], [-9.11, 0.0, 16.38], [-9.11, 4.24, 16.38], [-11.85, 2.12, 16.48], [-8.75, 6.37, 17.15], [-7.25, 3.66, 17.51], [-7.25, 0.59, 17.51], [-10.29, 3.66, 18.19], [-10.29, 0.59, 18.19], [-11.79, 6.37, 18.55], [-8.81, 2.12, 19.22], [0.0, 0.0, 19.32], [0.0, 4.24, 19.32], [-9.41, 6.37, 19.41], [-6.44, 2.12, 20.08], [-7.93, 4.83, 20.44], [-7.93, 7.9, 20.44], [-10.89, 4.85, 21.09], [-10.89, 7.87, 21.09], [-9.47, 2.12, 21.62], [-6.39, 6.37, 22.06], [-9.12, 8.47, 22.3], [-9.12, 4.25, 22.3], [-11.89, 2.13, 22.41], [-8.8, 6.36, 23.16], [-6.99, 4.06, 22.99], [-7.0, 0.18, 23.0], [-10.23, 3.74, 24.26], [-10.22, 0.47, 24.28], [-11.82, 6.36, 24.66], [-9.02, 2.12, 25.5], [-0.16, 8.48, 25.16], [-0.15, 4.25, 25.16], [-9.31, 6.38, 25.38], [-6.76, 2.12, 25.0], [-7.87, 4.55, 26.26], [-7.86, 8.18, 26.26], [-9.02, 6.37, 37.43], [-11.05, 4.25, 37.77], [-11.05, 4.25, 34.55], [-9.02, 6.37, 34.51], [-9.0, 6.37, 31.65], [-11.05, 4.24, 31.68], [-11.07, 4.2, 28.89], [-9.14, 6.36, 28.69], [-4.97, 6.37, 37.43], [-7.0, 4.25, 37.77], [-7.0, 4.25, 34.55], [-4.97, 6.37, 34.51], [-4.94, 6.37, 31.44], [-6.98, 4.25, 31.51], [-7.15, 4.3, 28.41], [-4.97, 6.36, 28.21], [-0.92, 6.37, 37.43], [-2.95, 4.25, 37.77], [-2.95, 4.25, 34.55], [-0.92, 6.37, 34.51], [-0.97, 6.36, 31.55], [-2.96, 4.24, 31.53], [-2.8, 4.29, 28.46], [-0.8, 6.36, 28.5], [-9.02, 2.13, 37.43], [-11.05, 8.49, 37.77], [-11.05, 8.49, 34.55], [-9.02, 2.12, 34.51], [-8.98, 2.12, 31.61], [-11.05, 8.49, 31.68], [-11.07, 0.04, 28.89], [-9.06, 2.12, 28.59], [-4.97, 2.13, 37.43], [-7.0, 8.49, 37.77], [-7.0, 8.49, 34.55], [-4.97, 2.12, 34.51], [-4.94, 2.12, 31.44], [-6.98, 8.48, 31.51], [-7.15, 8.43, 28.42], [-4.95, 2.12, 28.2], [-0.92, 2.13, 37.43], [-2.95, 8.49, 37.77], [-2.95, 8.49, 34.55], [-0.92, 2.12, 34.51], [-0.98, 2.12, 31.52], [-2.95, 8.49, 31.53], [-2.8, 8.43, 28.45], [-0.89, 2.12, 28.47]], "largest_force_eV_per_A": 0.075}, "notes_on_the_results": {"known_limit": "Against measurements of liquid metals on crystals with a gap, this method's works of separation did worse than predicting no change. They are those of ideal, clean faces, and can be many times the measured ones, above all on diamond, SiC and nitrides. "}, "run_times": ["structure search with the learned potential PET-MAD and D3 (188 atoms): 456 s on 16 vCPUs (AMD EPYC).", "r²SCAN+rVV10 potentials and edges of a bulk crystal in our DFT code (20 atoms): 8 s on 16 vCPUs (AMD EPYC).", "HSE06 band edges of a bulk crystal in our DFT code (20 atoms): 29 s on 60 vCPUs (AMD EPYC).", "r²SCAN+rVV10 relaxation of a slab in our DFT code, 3 runs (48 to 188 atoms): 140 to 1,984 s each on 16 vCPUs (Intel Xeon).", "r²SCAN+rVV10 single point of a slab in our DFT code (188 atoms): 547 s on 60 vCPUs (Intel Xeon).", "r²SCAN+rVV10 single point of a slab in our DFT code, 2 runs (48 to 140 atoms): 129 to 601 s each on 16 vCPUs (Intel Xeon)."]}